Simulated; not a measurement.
{"material": "C2/m In₂Ge₂O₇(010) on P-3m1 SrMg₂As₂(0001)", "family": "junctions of semiconductors and insulators", "design": {"substrate": "SrMg2As2", "film": "In2Ge2O7", "fit": 1}, "method": "One abrupt interface between two stoichiometric slabs in vacuum, at 0 K, with the film strained to the substrate. Indices are on the axes of each space group's standard setting. Each crystal was relaxed beforehand in r²SCAN+rVV10 in VASP. The learned potential PET-MAD ranked its faces and endings, and with D3 chose the arrangement, and but for magnetic metals and some other magnets set the film's thinning and inner displacements and each slab's far face, which DFT holds as they are. r²SCAN+rVV10 in our DFT code (PAW, 480 eV, dipole correction) relaxed up to 6 Å on each side of the interface, and the same atoms of each slab alone, for up to three pairs of endings. The values are those of the pair with the highest work of separation less the cost of its two cuts, which is the potential's less what the bare slabs gain in DFT. Band edges are those of the unstrained bulk crystals in HSE06, plus any spin–orbit shift from r²SCAN in VASP, lined up by the atoms' potentials in each slab's middle, and followed to the interface along any field there.", "check_against_measurements": {"summary": "The valence offsets were compared with published measurements on 103 pairs, whatever face was measured, and the conduction offsets on 40, many of them derived from measured gaps. They were 0.91 and 0.93 eV off (root mean square). Half of the valence offsets were within 0.38 eV, but 19 missed by over 1 eV, and the worst by 3.9 eV. Sorted afterwards, those with a face that is said to be made neutral by a partly filled plane, or with a warning of a field, did no better than predicting no change, and those with a gap of over 6 eV were about 1.2 eV off. The work and the dipole are unchecked. About a fifth of the library was added after this comparison: most of its magnets, ordered alloys and semimetals, every crystal of over 24 atoms, and those with Pr, Nd or a noble gas.", "properties": {"valence offset": {"bar": "missed, with a mean error in a change of 0.92 eV, against a bar of 0.35 and 1.76 for predicting no change", "least_change_taken_as_resolved": "0.95 eV"}, "conduction offset": {"bar": "missed, with a mean error in a change of 0.70 eV, against a bar of 0.35 and 1.42 for predicting no change", "least_change_taken_as_resolved": "0.95 eV"}}}, "warnings": ["Nothing tests how far the two crystals would react in time, or whether this interface could be grown. Other faces, endings or oxygen contents can give very different values."], "caution": "Some of these results are doubtful; see the notes after them.", "substrate": {"formula": "SrMg2As2", "space_group": "P-3m1", "lattice_lengths_A": [4.402, 4.402, 7.389], "face": "(0001)", "cells_in_the_ending": 1, "outer_planes_before_relaxing": "Mg, As at 0.8 Å, Sr at 2.7 Å", "on_the_relaxed_bare_face": "each element's outermost atom lies at a depth of 0.0 Å for Mg, 0.6 Å for As and 2.6 Å for Sr", "hse06_gap_eV": 1.86, "r2scan_rvv10_gap_without_spin_orbit_coupling_eV": 1.7, "spin_orbit_coupling_included": true, "bare_ionisation_energy_eV": 4.19, "bare_electron_affinity_eV": 2.33}, "film": {"formula": "In2Ge2O7", "space_group": "C2/m", "lattice_lengths_A": [6.693, 8.808, 4.938], "face": "(010)", "cells_in_the_ending": 1, "outer_planes_before_relaxing": "InO₂, Ge₂O₃ at 1.7 Å", "on_the_relaxed_bare_face": "each element's outermost atom lies at a depth of 0.0 Å for O, 0.2 Å for In and 1.5 Å for Ge", "note": "The lattice lengths are the unstrained crystal's, and the bare levels the strained film's.", "hse06_gap_eV": 3.88, "r2scan_rvv10_gap_without_spin_orbit_coupling_eV": 2.72, "spin_orbit_coupling_included": true, "bare_ionisation_energy_eV": 8.33, "bare_electron_affinity_eV": 4.46}, "fit": "3 cells of In₂Ge₂O₇(010) on 6 of SrMg₂As₂(0001), with [101] along [1-100], in 100.7 Å² and 255 atoms; the film is strained by +3.8% and +0.2% in the plane and −2.4% along its normal", "values": {"valence_offset_eV": -3.31, "conduction_offset_eV": -1.29, "work_of_separation_J_per_m2": 1.73, "shortest_distance_across_A": 1.94, "interface_dipole_eV": 0.84, "alignment": "staggered (type II), with the lower conduction edge in In₂Ge₂O₇ and the higher valence edge in SrMg₂As₂"}, "standard_errors": {}, "definitions": {"valence_offset_eV": "The film's valence edge less the substrate's.", "conduction_offset_eV": "The film's conduction edge less the substrate's.", "work_of_separation_J_per_m2": "The energy to part the interface into two relaxed slabs, with the film still strained.", "shortest_distance_across_A": "The shortest distance between an atom of the substrate and one of the film.", "interface_dipole_eV": "How far joining raises the film's levels against the substrate's, from where a common vacuum level puts them."}, "search": ["the learned potential PET-MAD, with D3's dispersion, relaxed 32 placings, and has a work of separation of 1.76 J/m² for this one", "SrMg₂As₂ ends, before relaxing and in one cell of its face, in Mg, As at 0.8 Å, Sr at 2.7 Å", "In₂Ge₂O₇ ends, before relaxing and in one cell of its face, in InO₂, Ge₂O₃ at 1.7 Å"], "other_endings": [], "bonding": "shortest distance across 1.94 Å (O–Mg, the film's atom first); contacts within 1.17 times their covalent radii and 0.7 Å of both atoms' shortest: O–Mg 7.9 per nm² at 1.94–2.24 Å, In–As 3.0 per nm² at 2.56–2.59 Å, In–Mg 1.0 per nm² at 2.85 Å", "structure": {"cell_A": [[0.0, 7.624, 0.0], [-13.206, 0.0, 0.0], [0.0, 0.0, 56.0]], "symbols": "Mg As Sr As Mg Mg As Sr As Mg Mg As Sr As Mg Mg As Sr As Mg Mg As Sr As Mg Mg As Sr As Mg Mg As Sr As Mg Mg As Sr As Mg Mg As Sr As Mg Mg As Sr As Mg Mg As Sr As Mg Mg As Sr As Mg Mg As Sr As Mg Mg As Sr As Mg Mg As Sr As Mg Mg As Sr As Mg Mg As Sr As Mg Mg As Sr As Mg In O O Ge Ge O O O O O In In O O Ge Ge O O O O O In In O O Ge Ge O O O O O In In O O Ge Ge O O O O O In In O O Ge Ge O O O O O In In O O Ge Ge O O O O O In In O O Ge Ge O O O O O In In O O Ge Ge O O O O O In In O O Ge Ge O O O O O In In O O Ge Ge O O O O O In In O O Ge Ge O O O O O In In O O Ge Ge O O O O O In In O O Ge Ge O O O O O In In O O Ge Ge O O O O O In In O O Ge Ge O O O O O In", "substrate_atoms": 90, "positions_from_the_learned_potential_A": [[-6.61, 1.27, 7.01], [-8.81, 2.54, 7.59], [-8.8, 0.0, 9.61], [-6.6, 1.27, 11.52], [-8.8, 2.54, 12.33], [-6.6, 1.27, 14.23], [-8.8, 2.54, 15.04], [-8.8, 7.62, 16.97], [-6.6, 1.27, 18.91], [-8.8, 2.54, 19.72], [-6.6, 1.27, 21.62], [-8.81, 2.54, 22.43], [-8.86, 7.6, 24.33], [-6.31, 1.34, 26.41], [-8.84, 2.37, 27.06], [-8.81, 5.09, 7.01], [-11.01, 6.36, 7.59], [-11.0, 3.82, 9.61], [-8.8, 5.08, 11.52], [-11.0, 6.35, 12.33], [-8.8, 5.08, 14.23], [-11.0, 6.35, 15.04], [-11.0, 3.81, 16.97], [-8.8, 5.08, 18.91], [-11.0, 6.35, 19.72], [-8.8, 5.08, 21.62], [-11.0, 6.33, 22.41], [-11.2, 3.74, 24.43], [-8.95, 5.07, 26.27], [-11.45, 6.32, 27.03], [-2.21, 1.27, 7.01], [-4.4, 2.54, 7.59], [-4.4, 0.0, 9.61], [-2.2, 1.27, 11.52], [-4.4, 2.54, 12.33], [-2.2, 1.27, 14.23], [-4.4, 2.54, 15.04], [-4.4, 0.0, 16.97], [-2.2, 1.27, 18.91], [-4.4, 2.54, 19.72], [-2.2, 1.27, 21.62], [-4.4, 2.52, 22.42], [-4.19, 0.0, 24.47], [-1.85, 1.46, 26.18], [-3.78, 2.78, 27.15], [-4.41, 5.09, 7.01], [-6.61, 6.36, 7.59], [-6.6, 3.82, 9.61], [-4.4, 5.08, 11.52], [-6.6, 6.35, 12.33], [-4.4, 5.08, 14.23], [-6.6, 6.35, 15.04], [-6.6, 3.81, 16.97], [-4.4, 5.08, 18.91], [-6.6, 6.35, 19.72], [-4.4, 5.08, 21.62], [-6.6, 6.37, 22.44], [-6.6, 3.79, 24.32], [-4.54, 5.03, 26.03], [-6.51, 6.3, 27.09], [-11.01, 1.27, 7.01], [-0.0, 2.54, 7.59], [-13.2, 0.0, 9.61], [-11.0, 1.27, 11.52], [-13.21, 2.54, 12.33], [-11.0, 1.27, 14.23], [-13.21, 2.54, 15.04], [0.0, 0.0, 16.97], [-11.0, 1.27, 18.91], [-13.21, 2.54, 19.72], [-11.0, 1.27, 21.62], [-0.01, 2.54, 22.38], [-13.18, 0.01, 24.36], [-10.93, 1.23, 26.17], [-12.44, 3.2, 27.97], [-0.0, 5.09, 7.01], [-2.2, 6.36, 7.59], [-2.2, 3.82, 9.61], [-0.0, 5.08, 11.52], [-2.2, 6.35, 12.33], [-0.0, 5.08, 14.23], [-2.2, 6.35, 15.04], [-2.2, 3.81, 16.97], [-0.0, 5.08, 18.91], [-2.2, 6.35, 19.72], [-0.0, 5.08, 21.62], [-2.19, 6.36, 22.37], [-2.19, 3.88, 24.29], [-0.33, 5.16, 26.3], [-2.67, 5.43, 27.75], [-5.2, 2.94, 48.77], [-2.76, 7.54, 48.99], [-3.24, 3.43, 48.99], [-2.24, 3.3, 47.54], [-3.76, 0.05, 47.54], [-5.2, 6.76, 47.88], [-1.52, 1.69, 47.26], [-4.47, 1.66, 47.25], [-3.1, 3.8, 46.07], [-2.89, 7.17, 46.07], [-5.2, 2.95, 45.66], [-7.4, 0.4, 44.79], [-0.64, 2.16, 44.5], [-5.35, 1.19, 44.5], [-4.43, 0.69, 43.09], [-1.57, 2.66, 43.09], [-3.0, 1.68, 43.1], [-3.81, 6.66, 43.09], [-2.18, 4.32, 43.09], [-5.32, 1.17, 41.65], [-0.68, 2.18, 41.65], [-7.4, 0.4, 41.42], [-5.2, 2.95, 40.47], [-2.88, 7.26, 40.24], [-3.12, 3.71, 40.24], [-2.23, 3.23, 38.8], [-3.77, 0.12, 38.79], [-5.2, 6.76, 38.8], [-1.61, 1.57, 38.79], [-4.38, 1.78, 38.79], [-3.12, 3.71, 37.35], [-2.88, 7.26, 37.35], [-5.2, 2.94, 37.12], [-7.4, 0.4, 36.17], [-0.67, 2.18, 35.94], [-5.32, 1.17, 35.94], [-4.43, 0.69, 34.5], [-1.57, 2.66, 34.5], [-3.0, 1.68, 34.5], [-3.81, 6.66, 34.5], [-2.18, 4.32, 34.5], [-5.33, 1.2, 33.04], [-0.73, 2.26, 33.0], [-7.38, 0.39, 32.86], [-5.06, 2.9, 31.86], [-2.89, 7.33, 31.79], [-3.02, 3.73, 31.54], [-2.11, 3.23, 30.12], [-3.75, 7.54, 30.27], [-0.47, 3.92, 29.8], [-1.76, 1.52, 30.17], [-4.68, 1.44, 30.18], [-3.0, 3.71, 28.71], [-2.84, 6.99, 28.89], [-6.18, 2.14, 28.87], [-9.6, 5.48, 48.77], [-7.16, 2.46, 48.99], [-7.64, 5.97, 48.99], [-6.64, 5.84, 47.54], [-8.16, 2.59, 47.54], [-9.61, 1.68, 47.88], [-5.93, 4.24, 47.26], [-8.87, 4.2, 47.25], [-7.51, 6.34, 46.07], [-7.29, 2.09, 46.07], [-9.6, 5.49, 45.66], [-11.8, 2.95, 44.79], [-5.04, 4.7, 44.5], [-9.75, 3.73, 44.5], [-8.83, 3.23, 43.09], [-5.97, 5.2, 43.09], [-7.4, 4.22, 43.1], [-8.21, 1.57, 43.09], [-6.58, 6.86, 43.09], [-9.72, 3.71, 41.65], [-5.08, 4.72, 41.65], [-11.8, 2.94, 41.42], [-9.6, 5.49, 40.47], [-7.28, 2.18, 40.24], [-7.52, 6.25, 40.24], [-6.63, 5.77, 38.8], [-8.17, 2.66, 38.79], [-9.6, 1.68, 38.8], [-6.01, 4.12, 38.79], [-8.78, 4.32, 38.79], [-7.52, 6.26, 37.35], [-7.28, 2.18, 37.35], [-9.6, 5.49, 37.12], [-11.8, 2.95, 36.17], [-5.08, 4.72, 35.94], [-9.72, 3.71, 35.94], [-8.83, 3.23, 34.5], [-5.97, 5.2, 34.5], [-7.4, 4.22, 34.5], [-8.21, 1.57, 34.5], [-6.58, 6.86, 34.5], [-9.72, 3.72, 33.04], [-5.05, 4.66, 33.06], [-11.8, 2.89, 32.81], [-9.67, 5.58, 32.0], [-7.45, 2.02, 31.53], [-7.46, 6.19, 31.74], [-6.48, 5.59, 30.42], [-8.72, 2.7, 30.55], [-4.88, 6.24, 30.56], [-6.05, 3.87, 30.22], [-8.84, 4.45, 30.41], [-7.16, 6.25, 28.93], [-8.28, 2.21, 28.92], [-9.25, 5.68, 28.75], [-0.8, 0.4, 48.77], [-11.56, 5.0, 48.99], [-12.04, 0.88, 48.99], [-11.05, 0.75, 47.54], [-12.56, 5.14, 47.54], [-0.8, 4.22, 47.88], [-10.33, 6.78, 47.26], [-0.06, 6.74, 47.25], [-11.91, 1.26, 46.07], [-11.7, 4.63, 46.07], [-0.8, 0.4, 45.66], [-3.0, 5.49, 44.79], [-9.45, 7.24, 44.5], [-0.95, 6.27, 44.5], [-0.02, 5.77, 43.09], [-10.37, 0.12, 43.09], [-11.8, 6.76, 43.1], [-12.61, 4.12, 43.09], [-10.98, 1.78, 43.09], [-0.92, 6.26, 41.65], [-9.48, 7.26, 41.65], [-3.0, 5.49, 41.42], [-0.8, 0.4, 40.47], [-11.68, 4.72, 40.24], [-11.92, 1.17, 40.24], [-11.03, 0.69, 38.8], [-12.57, 5.2, 38.79], [-0.8, 4.22, 38.8], [-10.41, 6.66, 38.79], [-13.19, 6.86, 38.79], [-11.92, 1.17, 37.35], [-11.68, 4.72, 37.35], [-0.79, 0.4, 37.12], [-3.0, 5.49, 36.17], [-9.48, 7.26, 35.94], [-0.92, 6.25, 35.94], [-0.02, 5.77, 34.5], [-10.37, 0.12, 34.5], [-11.8, 6.76, 34.5], [-12.61, 4.12, 34.5], [-10.98, 1.78, 34.5], [-0.92, 6.19, 33.03], [-9.48, 7.33, 33.03], [-3.0, 5.47, 32.86], [-0.9, 0.4, 31.93], [-11.7, 4.81, 31.65], [-12.09, 0.88, 31.88], [-11.33, 0.79, 30.3], [-12.5, 5.22, 30.15], [-10.37, 2.23, 30.78], [-10.25, 7.01, 30.13], [-0.05, 6.8, 30.08], [-12.29, 1.43, 28.98], [-11.44, 4.92, 28.74], [-0.97, 0.41, 28.4]], "relaxed_positions_A": [[-6.61, 1.27, 7.01], [-8.81, 2.54, 7.59], [-8.8, 0.0, 9.61], [-6.6, 1.27, 11.52], [-8.8, 2.54, 12.33], [-6.6, 1.27, 14.23], [-8.8, 2.54, 15.04], [-8.8, 7.62, 16.97], [-6.6, 1.27, 18.91], [-8.8, 2.54, 19.72], [-6.6, 1.27, 21.62], [-8.82, 2.54, 22.45], [-8.86, 7.61, 24.33], [-6.31, 1.33, 26.43], [-8.81, 2.36, 27.1], [-8.81, 5.09, 7.01], [-11.01, 6.36, 7.59], [-11.0, 3.82, 9.61], [-8.8, 5.08, 11.52], [-11.0, 6.35, 12.33], [-8.8, 5.08, 14.23], [-11.0, 6.35, 15.04], [-11.0, 3.81, 16.97], [-8.8, 5.08, 18.91], [-11.0, 6.35, 19.72], [-8.8, 5.08, 21.62], [-11.0, 6.33, 22.43], [-11.17, 3.74, 24.42], [-8.94, 5.07, 26.32], [-11.43, 6.33, 27.06], [-2.21, 1.27, 7.01], [-4.4, 2.54, 7.59], [-4.4, 0.0, 9.61], [-2.2, 1.27, 11.52], [-4.4, 2.54, 12.33], [-2.2, 1.27, 14.23], [-4.4, 2.54, 15.04], [-4.4, 0.0, 16.97], [-2.2, 1.27, 18.91], [-4.4, 2.54, 19.72], [-2.2, 1.27, 21.62], [-4.4, 2.53, 22.43], [-4.2, -0.02, 24.46], [-1.9, 1.39, 26.2], [-3.78, 2.76, 27.12], [-4.41, 5.09, 7.01], [-6.61, 6.36, 7.59], [-6.6, 3.82, 9.61], [-4.4, 5.08, 11.52], [-6.6, 6.35, 12.33], [-4.4, 5.08, 14.23], [-6.6, 6.35, 15.04], [-6.6, 3.81, 16.97], [-4.4, 5.08, 18.91], [-6.6, 6.35, 19.72], [-4.4, 5.08, 21.62], [-6.6, 6.37, 22.46], [-6.59, 3.79, 24.31], [-4.55, 5.03, 26.08], [-6.51, 6.31, 27.14], [-11.01, 1.27, 7.01], [-0.0, 2.54, 7.59], [-13.2, 0.0, 9.61], [-11.0, 1.27, 11.52], [-13.21, 2.54, 12.33], [-11.0, 1.27, 14.23], [-13.21, 2.54, 15.04], [0.0, 0.0, 16.97], [-11.0, 1.27, 18.91], [-13.21, 2.54, 19.72], [-11.0, 1.27, 21.62], [-0.01, 2.54, 22.4], [-13.19, 0.01, 24.36], [-10.93, 1.24, 26.25], [-12.39, 3.14, 27.93], [-0.0, 5.09, 7.01], [-2.2, 6.36, 7.59], [-2.2, 3.82, 9.61], [0.0, 5.08, 11.52], [-2.2, 6.35, 12.33], [0.0, 5.08, 14.23], [-2.2, 6.35, 15.04], [-2.2, 3.81, 16.97], [0.0, 5.08, 18.91], [-2.2, 6.35, 19.72], [0.0, 5.08, 21.62], [-2.19, 6.36, 22.39], [-2.18, 3.87, 24.31], [-0.36, 5.19, 26.42], [-2.72, 5.41, 27.81], [-5.22, 2.94, 48.79], [-2.78, 7.54, 49.01], [-3.26, 3.42, 49.02], [-2.26, 3.29, 47.56], [-3.78, 0.05, 47.56], [-5.22, 6.76, 47.91], [-1.55, 1.69, 47.28], [-4.49, 1.65, 47.28], [-3.12, 3.79, 46.1], [-2.91, 7.17, 46.1], [-5.22, 2.94, 45.69], [-7.42, 0.4, 44.81], [-0.66, 2.15, 44.52], [-5.37, 1.19, 44.53], [-4.45, 0.68, 43.12], [-1.59, 2.65, 43.12], [-3.02, 1.67, 43.12], [-3.83, 6.65, 43.12], [-2.2, 4.31, 43.12], [-5.34, 1.17, 41.67], [-0.7, 2.17, 41.67], [-7.42, 0.4, 41.44], [-5.22, 2.94, 40.49], [-2.9, 7.25, 40.26], [-3.14, 3.71, 40.26], [-2.25, 3.22, 38.82], [-3.79, 0.11, 38.82], [-5.22, 6.76, 38.82], [-1.63, 1.57, 38.82], [-4.4, 1.77, 38.82], [-3.14, 3.71, 37.38], [-2.9, 7.26, 37.37], [-5.22, 2.94, 37.14], [-7.42, 0.4, 36.2], [-0.69, 2.17, 35.96], [-5.34, 1.16, 35.97], [-4.45, 0.68, 34.52], [-1.59, 2.65, 34.52], [-3.02, 1.67, 34.53], [-3.83, 6.65, 34.52], [-2.2, 4.31, 34.52], [-5.36, 1.2, 33.09], [-0.73, 2.23, 33.04], [-7.4, 0.38, 32.87], [-5.1, 2.89, 31.88], [-2.91, 7.36, 31.86], [-3.04, 3.72, 31.58], [-2.15, 3.2, 30.14], [-3.75, 7.58, 30.33], [-0.51, 3.88, 29.88], [-1.81, 1.48, 30.2], [-4.72, 1.45, 30.23], [-3.06, 3.67, 28.74], [-2.87, 6.97, 28.96], [-6.13, 2.24, 28.83], [-9.62, 5.48, 48.79], [-7.18, 2.46, 49.01], [-7.66, 5.96, 49.02], [-6.66, 5.83, 47.56], [-8.18, 2.59, 47.56], [-9.63, 1.67, 47.91], [-5.95, 4.23, 47.28], [-8.89, 4.19, 47.28], [-7.53, 6.33, 46.1], [-7.32, 2.08, 46.1], [-9.62, 5.48, 45.69], [-11.82, 2.94, 44.81], [-5.06, 4.69, 44.52], [-9.77, 3.73, 44.53], [-8.85, 3.22, 43.12], [-5.99, 5.2, 43.12], [-7.42, 4.21, 43.12], [-8.23, 1.57, 43.12], [-6.6, 6.85, 43.12], [-9.74, 3.71, 41.67], [-5.1, 4.72, 41.67], [-11.82, 2.94, 41.44], [-9.62, 5.48, 40.49], [-7.3, 2.17, 40.26], [-7.54, 6.25, 40.26], [-6.65, 5.77, 38.82], [-8.19, 2.65, 38.82], [-9.62, 1.67, 38.82], [-6.03, 4.11, 38.82], [-8.8, 4.31, 38.82], [-7.54, 6.25, 37.38], [-7.3, 2.17, 37.37], [-9.62, 5.48, 37.14], [-11.82, 2.94, 36.2], [-5.1, 4.71, 35.96], [-9.74, 3.71, 35.97], [-8.85, 3.22, 34.52], [-5.99, 5.2, 34.52], [-7.42, 4.21, 34.53], [-8.23, 1.57, 34.52], [-6.6, 6.85, 34.52], [-9.76, 3.74, 33.1], [-5.07, 4.63, 33.11], [-11.81, 2.89, 32.8], [-9.72, 5.58, 32.0], [-7.47, 2.08, 31.64], [-7.47, 6.19, 31.79], [-6.47, 5.63, 30.45], [-8.7, 2.71, 30.58], [-4.88, 6.27, 30.7], [-6.07, 3.9, 30.26], [-8.86, 4.46, 30.44], [-7.17, 6.27, 28.98], [-8.23, 2.2, 28.97], [-9.26, 5.69, 28.78], [-0.82, 0.39, 48.79], [-11.58, 5.0, 49.01], [-12.06, 0.88, 49.02], [-11.07, 0.75, 47.56], [-12.58, 5.13, 47.56], [-0.82, 4.22, 47.91], [-10.35, 6.77, 47.28], [-0.08, 6.73, 47.28], [-11.93, 1.25, 46.1], [-11.72, 4.63, 46.1], [-0.82, 0.4, 45.69], [-3.02, 5.48, 44.81], [-9.47, 7.23, 44.52], [-0.97, 6.27, 44.53], [-0.05, 5.77, 43.12], [-10.39, 0.11, 43.12], [-11.82, 6.76, 43.12], [-12.63, 4.11, 43.12], [-11.0, 1.77, 43.12], [-0.94, 6.25, 41.67], [-9.5, 7.26, 41.67], [-3.02, 5.48, 41.44], [-0.82, 0.4, 40.49], [-11.7, 4.71, 40.26], [-11.94, 1.16, 40.26], [-11.05, 0.68, 38.82], [-12.59, 5.2, 38.82], [-0.82, 4.21, 38.82], [-10.43, 6.65, 38.82], [-13.21, 6.85, 38.82], [-11.94, 1.17, 37.38], [-11.7, 4.72, 37.37], [-0.82, 0.4, 37.14], [-3.02, 5.48, 36.2], [-9.5, 7.25, 35.96], [-0.94, 6.25, 35.97], [-0.05, 5.77, 34.52], [-10.39, 0.11, 34.52], [-11.82, 6.76, 34.53], [-12.63, 4.11, 34.52], [-11.0, 1.77, 34.52], [-0.94, 6.2, 33.07], [-9.49, 7.31, 33.09], [-3.03, 5.47, 32.85], [-0.9, 0.38, 31.92], [-11.74, 4.79, 31.68], [-12.09, 0.88, 31.91], [-11.31, 0.79, 30.33], [-12.55, 5.19, 30.17], [-10.34, 2.22, 30.83], [-10.24, 7.0, 30.21], [-0.09, 6.77, 30.14], [-12.31, 1.41, 29.04], [-11.45, 4.91, 28.79], [-0.97, 0.35, 28.39]], "largest_force_eV_per_A": 0.021}, "notes_on_the_results": {"warnings": ["The joined cell has rearranged, moving an atom of Mg in SrMg₂As₂ by 1.3 Å, and another search could end elsewhere.", "The crystals have begun to react or mix, and the values include that. These atoms have lost at least half of their shortest bonds to their own crystal, and are bonded to the other: 1 As of SrMg₂As₂ (from Mg to In)."]}, "run_times": ["structure search with the learned potential PET-MAD and D3 (255 atoms): 893 s on 16 vCPUs (AMD EPYC).", "r²SCAN+rVV10 potentials and edges of a bulk crystal in our DFT code, 2 runs (5 to 11 atoms): 5 to 6 s each on 16 vCPUs (AMD EPYC).", "HSE06 band edges of a bulk crystal in our DFT code, 2 runs (5 to 11 atoms): 12 to 14 s each on 16 vCPUs (AMD EPYC, Intel Xeon).", "r²SCAN+rVV10 relaxation of a slab in our DFT code, 3 runs (90 to 255 atoms): 51 to 1,121 s each on 16 vCPUs (AMD EPYC).", "r²SCAN+rVV10 single point of a slab in our DFT code, 3 runs (90 to 255 atoms): 64 to 462 s each on 16 vCPUs (AMD EPYC)."]}